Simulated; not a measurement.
{"property": "how strain changes a point defect's energies", "host": "θ-Al2O3", "formula": "Al2O3", "defect": "F on a site of O paired with Hf on a site of Al", "symbol": "F_O–Hf_Al", "method": "Plane-wave PAW DFT, in a supercell of 190 sites with one k-point away from Γ, Gaussian smearing of 0.01 eV and no symmetry, at 0 K and without vibrations, dispersion or spin–orbit coupling. Each charge starts from its own lowest site, structure and spin, which a search of many sites, rebonded shapes and random moves had found in r²SCAN and HSE06, without strain and with an older build. HSE06 relaxed the atoms to 0.005 eV/Å without strain, and to 0.01 at each strain of the series. DD-r²SCAN and r²SCAN each moved the atoms again, without strain. Each method has its own lattice and elastic constants, and its cutoff's middle is 510 eV in HSE06, 570 eV in DD-r²SCAN and 570 eV in r²SCAN. DD-r²SCAN is a dielectric-dependent global hybrid on r²SCAN, whose 33.2% of exact exchange is the inverse of r²SCAN's optical permittivity. Each relaxed cell was searched for lower electronic states, with an open shell's net spin held. A strained one starts from the unstrained structure and magnetic order, so another form may come lower under strain. Dipoles come from the stress less the perfect supercell's, averaged over the defect's own symmetry. Charged formation energies have Kumagai and Oba's correction, with r²SCAN's static permittivity and its slope in the strain. Their dipoles take the band edge's own slope, in place of the program's estimated offset.", "known_error": "Against measurements, and as a share of their mean size, HSE06 missed the volumes of 12 dopants in Si, Ge, GaAs and diamond by 20% on average, the pressure shifts of 16 levels in Si, Ge, GaAs and InP by 19%, and the traceless dipoles of 6 defects in Si and diamond by 26%, with every clear sign right. Most of those levels' shifts are largely the band's own. No other host was checked, and so no oxide or nitride.", "definitions": "Strain and stress are positive in tension. The conventional cell's a lies along x and its b in the plane of x and y, and tensors are listed as xx, yy, zz, yz, xz and xy. The elastic dipole is minus the formation energy's slope in the strain, with the atoms' chemical potentials fixed. The relaxation volume is that energy's slope in the pressure, where 1 Å³ is 6.24 meV/GPa. It's the crystal's change of volume at a fixed number of sites. An atom's listed neighbours are only its nearest, and may leave out bonds that are over about a tenth longer. A charged defect's values depend on where its electrons go, and have the Fermi level tied to the valence band's top unless they name the conduction band. Where a strain splits either edge, dipoles and slopes take its mean, while the series takes the highest valence state and the lowest conduction one. Under biaxial strain the crystal is a film on the named plane with a free face, and under uniaxial stress a bar along the named direction with free sides, both by linear elasticity. The values hold only for the printed form and its copies under the host's symmetry. Any form on an unlike site or along an unlike bond wasn't strained, though it can lie close in energy and have slopes of the other sign.", "notes": ["By the search it can also take the charge +2, at which it wasn't strained.", "All the methods share a supercell and k-point that needn't have the host's symmetry. Where an unpaired electron has nearly equal orbitals to choose from, that can pick one or turn the dipole."], "host_crystal": {"space_group": "C2/m", "a_b_c_Å": {"HSE06": [11.802, 2.908, 5.615], "DD-r²SCAN": [11.706, 2.886, 5.578], "r²SCAN": [11.809, 2.91, 5.621]}, "β_in_HSE06_degrees": 104.1, "volume_per_atom_Å3": {"HSE06": 9.35, "DD-r²SCAN": 9.14, "r²SCAN": 9.37}, "bulk_modulus_GPa": {"HSE06": 203, "DD-r²SCAN": 219, "r²SCAN": 203}, "elastic_constants_in_HSE06_GPa": {"C11": 295, "C12": 123, "C13": 148, "C15": -30, "C22": 427, "C23": 72, "C25": 16, "C33": 443, "C35": 16, "C44": 81, "C46": 23, "C55": 112, "C66": 132}, "band_gap_eV": {"HSE06": 6.6, "DD-r²SCAN": 8.9, "r²SCAN": 5.57}, "gap_under_pressure_meV_per_GPa": {"HSE06": 45.4, "DD-r²SCAN": 45.2, "r²SCAN": 44.9}, "dipole_to_add_per_unit_charge_for_the_conduction_band_in_HSE06_eV": [8.7, 9.1, 10.5, 0.0, -1.7, 0.0]}, "states": [{"charge": 0, "net_spin_μB": 0, "structure_in_HSE06": {"point_group_within_0.1_Å": "1", "in_words": "One Hf has 3 O at 2.01 to 2.08 Å, 1 F at 2.14 Å, 2 O at 2.28 to 2.30 Å and 2 Al at 2.87 to 2.90 Å, and lies 0.32 Å from a site of Al, which in the perfect crystal has 6 neighbours at a mean 1.92 Å. One F has 1 Al at 1.79 Å, 1 Al at 2.12 Å and 1 Hf at 2.14 Å, and lies 0.58 Å from a site of O, which in the perfect crystal has 3 neighbours at a mean 1.83 Å. The host's other largest moves are O by 0.40 Å and O by 0.31 Å.", "nearest_atoms_Å": ["Hf 0.26 -0.97 -0.37", "F -0.25 0.97 0.37", "Al 0.35 2.13 -0.85", "O -0.04 -2.76 0.50", "O 2.29 -0.99 -0.27", "O -1.62 -0.96 -1.27", "Al 0.45 0.22 2.23", "O 0.46 0.58 -2.03", "O 0.46 -2.54 -2.04", "Al 0.42 -2.34 2.17", "O 1.52 -1.08 2.79"]}, "elastic_dipole_eV": {"HSE06": [17.5, 17.8, 15.2, -3.6, 4.6, -3.1], "DD-r²SCAN": [18.6, 18.8, 15.5, -3.7, 5.0, -3.2], "r²SCAN": [17.3, 17.6, 14.4, -3.3, 4.6, -2.9]}, "relaxation_volume_Å3": {"HSE06": 13.5, "DD-r²SCAN": 13.2, "r²SCAN": 13.2}, "slopes_of_the_formation_energy": {"meV_per_%_of_biaxial_strain": {"(0 0 1)": {"HSE06": -285, "DD-r²SCAN": -305, "r²SCAN": -286}}, "meV_per_%_of_strain_under_uniaxial_stress": {"[1 0 0]": {"HSE06": -100, "DD-r²SCAN": -109, "r²SCAN": -101}}}}, {"charge": -1, "net_spin_μB": 1, "structure_in_HSE06": {"point_group_within_0.04_Å": "1", "in_words": "One Hf has 4 O at 2.07 to 2.19 Å, 1 F at 2.20 Å, 1 O at 2.39 Å and 2 Al at 2.79 to 2.85 Å, and lies 0.33 Å from a site of Al, which in the perfect crystal has 6 neighbours at a mean 1.92 Å. One F lies between the sites, with 2 Al at 1.88 to 1.93 Å and 1 Hf at 2.20 Å. A site of O, which in the perfect crystal has 3 neighbours at a mean 1.83 Å, is empty, with 1 Hf at 1.56 Å, 1 Al at 1.67 Å and 1 Al at 2.00 Å from its middle. The largest moments, in μB, are 0.47 on Hf and 0.12 on Al.", "nearest_atoms_Å": ["Hf 0.65 -0.81 -0.52", "F -1.09 0.36 0.16", "Al 0.91 0.41 1.97", "Al -2.41 -0.94 -0.14", "Al -2.29 1.83 -0.15", "Al 0.85 2.02 -0.81", "O 2.70 -0.99 -0.40", "O 0.40 -2.63 0.46", "O -1.20 -1.11 -1.54", "O 0.89 0.56 -2.21", "O 0.91 -2.54 -2.14"]}, "Bader_charges_and_volumes_in_HSE06": "Hf +1.93 e and 12.8 Å³; F -0.93 e and 9.2 Å³", "elastic_dipole_eV": {"HSE06": [19.7, 17.8, 20.5, -1.2, 0.3, 2.3], "DD-r²SCAN": [21.0, 19.1, 21.8, -1.5, 0.5, 2.5], "r²SCAN": [19.9, 17.7, 20.3, -1.1, 0.4, 2.4]}, "relaxation_volume_Å3": {"HSE06": 15.2, "DD-r²SCAN": 15.1, "r²SCAN": 15.2}, "relaxation_volume_with_the_Fermi_level_at_the_conduction_band_Å3": {"HSE06": 8.0, "DD-r²SCAN": 7.8, "r²SCAN": 8.0}, "slopes_of_the_formation_energy": {"meV_per_%_of_biaxial_strain": {"(0 0 1)": {"HSE06": -272, "DD-r²SCAN": -291, "r²SCAN": -275}}, "meV_per_%_of_strain_under_uniaxial_stress": {"[1 0 0]": {"HSE06": -90, "DD-r²SCAN": -98, "r²SCAN": -94}}}}, {"charge": -2, "net_spin_μB": 0, "structure_in_HSE06": {"point_group_within_0.1_Å": "1", "in_words": "One Hf has 4 O at 2.08 to 2.25 Å, 1 F at 2.22 Å, 1 O at 2.44 Å and 3 Al at 2.70 to 2.93 Å, and lies 0.37 Å from a site of Al, which in the perfect crystal has 6 neighbours at a mean 1.92 Å. One F lies between the sites, with 2 Al at 1.86 to 1.89 Å and 1 Hf at 2.22 Å. A site of O, which in the perfect crystal has 3 neighbours at a mean 1.83 Å, is empty, with 1 Hf at 1.54 Å, 1 Al at 1.66 Å and 1 Al at 1.91 Å from its middle. The host's other largest moves are O by 0.31 Å.", "nearest_atoms_Å": ["Hf 0.65 -0.82 -0.50", "F -1.11 0.36 0.15", "Al 0.91 0.33 1.94", "Al -2.39 -0.94 -0.16", "Al -2.27 1.82 -0.17", "Al 0.89 1.96 -0.77", "O 2.72 -1.01 -0.41", "O 0.38 -2.71 0.39", "O -1.19 -1.11 -1.56", "O 0.90 0.55 -2.27", "O 0.92 -2.56 -2.18", "Al 0.84 -2.28 2.03", "O 1.96 -1.02 2.60"]}, "elastic_dipole_eV": {"HSE06": [24.0, 17.9, 24.0, 1.2, -0.2, 3.2], "DD-r²SCAN": [25.4, 18.9, 25.3, 1.2, -0.1, 3.4], "r²SCAN": [24.3, 17.8, 23.7, 1.2, 0.0, 3.3]}, "relaxation_volume_Å3": {"HSE06": 17.5, "DD-r²SCAN": 17.1, "r²SCAN": 17.5}, "relaxation_volume_with_the_Fermi_level_at_the_conduction_band_Å3": {"HSE06": 2.9, "DD-r²SCAN": 2.6, "r²SCAN": 3.1}, "slopes_of_the_formation_energy": {"meV_per_%_of_biaxial_strain": {"(0 0 1)": {"HSE06": -298, "DD-r²SCAN": -314, "r²SCAN": -303}}, "meV_per_%_of_strain_under_uniaxial_stress": {"[1 0 0]": {"HSE06": -121, "DD-r²SCAN": -129, "r²SCAN": -127}}}}], "levels": [{"transition": "(0/-1)", "above_the_valence_band_eV": {"HSE06": 5.35, "DD-r²SCAN": 6.53, "r²SCAN": 4.48}, "growth_of_its_distance_from_the_valence_band_meV_per_GPa": {"HSE06": 11, "DD-r²SCAN": 12, "r²SCAN": 12}, "growth_of_its_distance_from_the_conduction_band_meV_per_GPa": {"HSE06": 35, "DD-r²SCAN": 33, "r²SCAN": 32}}, {"transition": "(-1/-2)", "above_the_valence_band_eV": {"HSE06": 6.07, "DD-r²SCAN": 7.46, "r²SCAN": 5.28}, "growth_of_its_distance_from_the_valence_band_meV_per_GPa": {"HSE06": 14, "DD-r²SCAN": 12, "r²SCAN": 14}, "growth_of_its_distance_from_the_conduction_band_meV_per_GPa": {"HSE06": 32, "DD-r²SCAN": 33, "r²SCAN": 31}}], "agreement_of_the_methods": "Each of the defect's volumes and slopes has 3 methods. Of the 15 that aren't close to zero, they agree on every sign, and their range is a median 6% of the largest size. They agree on the order of the charges' volumes.", "series_in_HSE06": {"hydrostatic_pressure": {"volume_change_%": [-1.5, 0.0, 1.5], "pressure_GPa": [3.14, 0.0, -2.96], "band_gap_eV": [6.74, 6.601, 6.464], "charge_0": {"change_in_formation_energy_meV": [258, 0, -256], "mean_distance_from_Hf_to_its_3_nearest_O_Å": [2.037, 2.042, 2.047], "mean_distance_from_F_to_its_1_nearest_Al_Å": [1.794, 1.792, 1.789]}, "charge_-1": {"change_in_formation_energy_meV": [294, 0, -286], "mean_distance_from_Hf_to_its_4_nearest_O_Å": [2.11, 2.118, 2.126], "mean_distance_from_F_to_its_2_nearest_Al_Å": [1.897, 1.903, 1.908]}, "charge_-2": {"change_in_formation_energy_meV": [334, 0, -328], "mean_distance_from_Hf_to_its_4_nearest_O_Å": [2.139, 2.148, 2.156], "mean_distance_from_F_to_its_2_nearest_Al_Å": [1.871, 1.875, 1.879]}, "(0/-1)_above_the_valence_band_eV": [5.383, 5.347, 5.317], "(-1/-2)_above_the_valence_band_eV": [6.109, 6.069, 6.028]}, "biaxial_strain_on_(0 0 1)": {"strain_%": [-2.0, -1.0, 0.0, 1.0, 2.0], "stress_GPa": [-8.42, -4.26, 0.0, 4.25, 8.42], "volume_change_per_unit_strain": 1.5, "band_gap_eV": [6.832, 6.719, 6.601, 6.475, 6.341], "rise_of_the_valence_top_beyond_its_mean_slope_meV": [-4, 0, 0, 0, -1], "charge_0": {"change_in_formation_energy_meV": [577, 287, 0, -284, -566], "mean_distance_from_Hf_to_its_3_nearest_O_Å": [2.033, 2.037, 2.042, 2.049, 2.056], "mean_distance_from_F_to_its_1_nearest_Al_Å": [1.797, 1.793, 1.792, 1.791, 1.791]}, "charge_-1": {"change_in_formation_energy_meV": [580, 280, 0, -267, -524], "mean_distance_from_Hf_to_its_4_nearest_O_Å": [2.104, 2.111, 2.118, 2.126, 2.134], "mean_distance_from_F_to_its_2_nearest_Al_Å": [1.868, 1.885, 1.903, 1.92, 1.938]}, "charge_-2": {"change_in_formation_energy_meV": [633, 306, 0, -292, -578], "mean_distance_from_Hf_to_its_4_nearest_O_Å": [2.134, 2.141, 2.148, 2.155, 2.163], "mean_distance_from_F_to_its_2_nearest_Al_Å": [1.845, 1.86, 1.875, 1.89, 1.905]}, "(0/-1)_above_the_valence_band_eV": [5.35, 5.341, 5.347, 5.364, 5.388], "(-1/-2)_above_the_valence_band_eV": [6.122, 6.095, 6.069, 6.044, 6.016]}, "uniaxial_stress_along_[1 0 0]": {"strain_%": [-1.0, 0.0, 1.0], "stress_GPa": [-2.06, 0.0, 2.1], "volume_change_per_unit_strain": 0.44, "band_gap_eV": [6.627, 6.601, 6.574], "charge_0": {"change_in_formation_energy_meV": [102, 0, -99], "mean_distance_from_Hf_to_its_3_nearest_O_Å": [2.039, 2.042, 2.046], "mean_distance_from_F_to_its_1_nearest_Al_Å": [1.792, 1.792, 1.791]}, "charge_-1": {"change_in_formation_energy_meV": [98, 0, -85], "mean_distance_from_Hf_to_its_4_nearest_O_Å": [2.115, 2.118, 2.121], "mean_distance_from_F_to_its_2_nearest_Al_Å": [1.898, 1.903, 1.908]}, "charge_-2": {"change_in_formation_energy_meV": [129, 0, -116], "mean_distance_from_Hf_to_its_4_nearest_O_Å": [2.145, 2.148, 2.151], "mean_distance_from_F_to_its_2_nearest_Al_Å": [1.871, 1.875, 1.879]}, "(0/-1)_above_the_valence_band_eV": [5.343, 5.347, 5.361], "(-1/-2)_above_the_valence_band_eV": [6.101, 6.069, 6.038]}}, "run_times": ["HSE06 relaxation and search for lower states of the perfect supercell, in the DFT code (190 atoms): 25 s on one H200.", "HSE06 relaxation and search for lower states, in the DFT code, 3 runs (190 atoms): 30 to 37 s each on one H100.", "HSE06 relaxations and searches for lower states under strain of the perfect supercell, in the DFT code, 3 runs (190 atoms): 43 to 73 s each on one H200.", "HSE06 relaxations and searches for lower states under strain, in the DFT code, 3 runs (190 atoms): 181 to 250 s each on one H100.", "DD-r²SCAN relaxation and search for lower states of the perfect supercell, in the DFT code (190 atoms): 34 s on one H200.", "DD-r²SCAN relaxation and search for lower states, in the DFT code, 3 runs (190 atoms): 48 to 105 s each on one H100.", "r²SCAN relaxation and search for lower states of the perfect supercell, in the DFT code (190 atoms): 121 s on 8 vCPUs (AMD EPYC).", "r²SCAN relaxation and search for lower states, in the DFT code, 3 runs (190 atoms): 281 to 514 s each on 8 vCPUs (AMD EPYC 9755)."]}